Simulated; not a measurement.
{"material": "P-3m1 BaMg₂As₂(10-11) on Pna2₁ BeSiN₂(100)", "family": "junctions of semiconductors and insulators", "design": {"substrate": "BeSiN2", "film": "BaMg2As2", "fit": 1}, "method": "One abrupt interface between two stoichiometric slabs in vacuum, at 0 K, with the film strained to the substrate. Indices are on the axes of each space group's standard setting. Each crystal was relaxed beforehand in r²SCAN+rVV10 in VASP. The learned potential PET-MAD ranked its faces and endings, and with D3 chose the arrangement, and but for magnetic metals and some other magnets set the film's thinning and inner displacements and each slab's far face, which DFT holds as they are. r²SCAN+rVV10 in our DFT code (PAW, 480 eV, dipole correction) relaxed up to 6 Å on each side of the interface, and the same atoms of each slab alone, for up to three pairs of endings. The values are those of the pair with the highest work of separation less the cost of its two cuts, which is the potential's less what the bare slabs gain in DFT. Band edges are those of the unstrained bulk crystals in HSE06, plus any spin–orbit shift from r²SCAN in VASP, lined up by the atoms' potentials in each slab's middle, and followed to the interface along any field there.", "check_against_measurements": {"summary": "The valence offsets were compared with published measurements on 103 pairs, whatever face was measured, and the conduction offsets on 40, many of them derived from measured gaps. They were 0.91 and 0.93 eV off (root mean square). Half of the valence offsets were within 0.38 eV, but 19 missed by over 1 eV, and the worst by 3.9 eV. Sorted afterwards, those with a face that is said to be made neutral by a partly filled plane, or with a warning of a field, did no better than predicting no change, and those with a gap of over 6 eV were about 1.2 eV off. The work and the dipole are unchecked. About a fifth of the library was added after this comparison: most of its magnets, ordered alloys and semimetals, every crystal of over 24 atoms, and those with Pr, Nd or a noble gas.", "properties": {"valence offset": {"bar": "missed, with a mean error in a change of 0.92 eV, against a bar of 0.35 and 1.76 for predicting no change", "least_change_taken_as_resolved": "0.95 eV"}, "conduction offset": {"bar": "missed, with a mean error in a change of 0.70 eV, against a bar of 0.35 and 1.42 for predicting no change", "least_change_taken_as_resolved": "0.95 eV"}}}, "warnings": ["Nothing tests how far the two crystals would react in time, or whether this interface could be grown. Other faces, endings or oxygen contents can give very different values."], "caution": "Some of these results are doubtful; see the notes after them.", "substrate": {"formula": "BeSiN2", "space_group": "Pna2_1", "lattice_lengths_A": [4.969, 5.739, 4.672], "face": "(100)", "cells_in_the_ending": 1, "outer_planes_before_relaxing": "BeSiN₂, BeSiN₂ at 0.8 Å, BeSiN₂ at 2.5 Å", "on_the_relaxed_bare_face": "each element's outermost atom lies at a depth of 0.0 Å for N, 0.2 Å for Be and 0.2 Å for Si", "hse06_gap_eV": 6.5, "r2scan_rvv10_gap_without_spin_orbit_coupling_eV": 5.76, "spin_orbit_coupling_included": false, "bare_ionisation_energy_eV": 7.56, "bare_electron_affinity_eV": 1.06}, "film": {"formula": "BaMg2As2", "space_group": "P-3m1", "lattice_lengths_A": [4.468, 4.468, 7.729], "face": "(10-11)", "cells_in_the_ending": 1, "outer_planes_before_relaxing": "Mg, BaAs at 0.9 Å, As at 1.2 Å, Mg at 2.0 Å", "on_the_relaxed_bare_face": "each element's outermost atom lies at a depth of 0.0 Å for Mg, 0.3 Å for As and 0.4 Å for Ba", "note": "The lattice lengths are the unstrained crystal's, and the bare levels the strained film's.", "hse06_gap_eV": 1.57, "r2scan_rvv10_gap_without_spin_orbit_coupling_eV": 1.4, "spin_orbit_coupling_included": true, "bare_ionisation_energy_eV": 4.09, "bare_electron_affinity_eV": 2.52}, "fit": "2 cells of BaMg₂As₂(10-11) on 3 of BeSiN₂(100), with [1-210] along [001], in 80.4 Å² and 238 atoms; the film is strained by +4.6% and −0.4% in the plane and −0.6% along its normal", "values": {"valence_offset_eV": 1.91, "conduction_offset_eV": -3.02, "work_of_separation_J_per_m2": 1.33, "shortest_distance_across_A": 1.98, "interface_dipole_eV": -1.56, "alignment": "straddling (type I), with the lower conduction edge in BaMg₂As₂ and the higher valence edge in BaMg₂As₂"}, "standard_errors": {}, "definitions": {"valence_offset_eV": "The film's valence edge less the substrate's.", "conduction_offset_eV": "The film's conduction edge less the substrate's.", "work_of_separation_J_per_m2": "The energy to part the interface into two relaxed slabs, with the film still strained.", "shortest_distance_across_A": "The shortest distance between an atom of the substrate and one of the film.", "interface_dipole_eV": "How far joining raises the film's levels against the substrate's, from where a common vacuum level puts them."}, "search": ["the learned potential PET-MAD, with D3's dispersion, relaxed 32 placings, and has a work of separation of 1.35 J/m² for this one", "BeSiN₂ ends, before relaxing and in one cell of its face, in BeSiN₂, BeSiN₂ at 0.8 Å, BeSiN₂ at 2.5 Å", "BaMg₂As₂ ends, before relaxing and in one cell of its face, in Mg, BaAs at 0.9 Å, As at 1.2 Å, Mg at 2.0 Å"], "other_endings": [], "bonding": "shortest distance across 1.98 Å (Mg–N, the film's atom first); contacts within 1.17 times their covalent radii and 0.7 Å of both atoms' shortest: Mg–N 3.7 per nm² at 1.98–2.21 Å, As–Si 3.7 per nm² at 2.47–2.64 Å, Mg–Be 1.2 per nm² at 2.48 Å, Ba–N 3.7 per nm² at 2.60–3.05 Å, Ba–Be 2.5 per nm² at 3.10–3.17 Å, Ba–Si 2.5 per nm² at 3.24–3.48 Å", "structure": {"cell_A": [[4.672, 0.0, 0.0], [0.0, 17.216, 0.0], [0.0, 0.0, 53.76]], "symbols": "N Si Be N N Be Si N Si N Be N N Be Si N Si N Be N N Be Si N N Si Be N N Be Si N Si N Be N N Be Si N Si N Be N N Be Si N Si N Be N N Be Si N N Si Be N N Be Si N Si N Be N N Be Si N Si N Be N N Be Si N N Si Be N N Be Si N Si N Be N N Be Si N Si N Be N N Be Si N Si N Be N N Be Si N N Si Be N N Be Si N Si N Be N N Be Si N Si N Be N N Be Si N N Si Be N N Be Si N Si N Be N N Be Si N Si N Be N N Be Si N Si N Be N N Be Si N Mg As Ba As Mg Mg As Ba As Mg Mg As Ba As Mg Mg As Ba As Mg Mg As Ba As Mg Mg As Ba As Mg Mg As Ba As Mg Mg As Ba As Mg Mg As Ba As Mg Mg As Ba As Mg Mg As Ba As Mg Mg As Ba As Mg Mg As Ba As Mg Mg As Ba As Mg", "substrate_atoms": 168, "positions_from_the_learned_potential_A": [[0.63, 5.06, 7.16], [2.22, 2.17, 7.39], [2.17, 5.04, 7.38], [0.6, 2.18, 7.18], [2.96, 3.61, 7.82], [0.02, 0.68, 7.8], [0.05, 3.68, 7.86], [2.93, 0.73, 7.95], [2.33, 0.71, 9.64], [0.56, 3.6, 9.59], [2.3, 3.6, 9.7], [0.61, 0.72, 9.67], [2.94, 5.03, 10.41], [0.01, 2.16, 10.41], [0.02, 5.02, 10.43], [2.91, 2.14, 10.43], [2.34, 2.15, 12.08], [0.56, 5.0, 12.08], [2.34, 5.02, 12.09], [0.59, 2.17, 12.11], [2.93, 3.57, 12.89], [0.0, 0.72, 12.91], [0.0, 3.59, 12.92], [2.9, 0.74, 12.92], [0.56, 3.6, 14.56], [2.34, 0.72, 14.56], [2.34, 3.59, 14.57], [0.59, 0.7, 14.59], [2.93, 5.04, 15.38], [0.0, 2.15, 15.4], [0.0, 5.02, 15.41], [2.9, 2.13, 15.41], [2.34, 2.15, 17.05], [0.56, 5.0, 17.05], [2.34, 5.02, 17.06], [0.59, 2.17, 17.08], [2.93, 3.57, 17.86], [0.0, 0.72, 17.88], [0.0, 3.59, 17.89], [2.9, 0.74, 17.89], [2.33, 0.71, 19.52], [0.57, 3.6, 19.53], [2.34, 3.59, 19.54], [0.58, 0.68, 19.57], [2.94, 5.04, 20.34], [4.64, 2.15, 20.31], [0.01, 4.99, 20.39], [2.87, 2.15, 20.33], [2.3, 2.1, 21.99], [0.58, 4.96, 22.08], [2.37, 5.08, 22.1], [0.54, 2.14, 22.0], [2.86, 3.57, 22.75], [4.46, 0.72, 22.5], [4.57, 3.49, 22.86], [2.88, 0.71, 22.74], [0.63, 10.8, 7.16], [2.22, 7.91, 7.39], [2.17, 10.78, 7.38], [0.6, 7.92, 7.18], [2.96, 9.35, 7.82], [0.02, 6.42, 7.8], [0.05, 9.42, 7.86], [2.93, 6.47, 7.95], [2.33, 6.45, 9.64], [0.56, 9.34, 9.59], [2.3, 9.34, 9.7], [0.61, 6.45, 9.67], [2.94, 10.77, 10.41], [0.01, 7.9, 10.41], [0.02, 10.76, 10.43], [2.91, 7.88, 10.43], [2.34, 7.89, 12.08], [0.56, 10.74, 12.08], [2.34, 10.76, 12.09], [0.59, 7.91, 12.11], [2.93, 9.31, 12.89], [0.0, 6.46, 12.91], [0.0, 9.33, 12.92], [2.9, 6.47, 12.92], [0.56, 9.34, 14.56], [2.34, 6.46, 14.56], [2.34, 9.33, 14.57], [0.59, 6.44, 14.59], [2.93, 10.78, 15.38], [0.0, 7.89, 15.4], [0.0, 10.76, 15.41], [2.9, 7.87, 15.41], [2.34, 7.89, 17.05], [0.56, 10.74, 17.05], [2.34, 10.76, 17.06], [0.59, 7.91, 17.08], [2.93, 9.31, 17.86], [0.0, 6.46, 17.88], [0.0, 9.33, 17.89], [2.9, 6.47, 17.89], [2.37, 6.47, 19.56], [0.59, 9.33, 19.52], [2.36, 9.32, 19.54], [0.61, 6.44, 19.62], [2.96, 10.77, 20.29], [4.66, 7.9, 20.29], [0.02, 10.76, 20.3], [2.93, 7.9, 20.4], [2.49, 7.88, 22.13], [0.67, 10.81, 21.93], [2.42, 10.84, 21.92], [0.74, 7.95, 22.26], [3.1, 9.38, 22.85], [4.62, 6.45, 22.52], [0.15, 9.45, 22.84], [3.07, 6.47, 22.84], [0.63, 16.54, 7.16], [2.22, 13.65, 7.39], [2.17, 16.52, 7.38], [0.6, 13.65, 7.18], [2.96, 15.09, 7.82], [0.02, 12.16, 7.8], [0.05, 15.16, 7.86], [2.93, 12.21, 7.95], [2.33, 12.19, 9.64], [0.56, 15.08, 9.59], [2.3, 15.08, 9.7], [0.61, 12.19, 9.67], [2.94, 16.51, 10.41], [0.01, 13.64, 10.41], [0.02, 16.5, 10.43], [2.91, 13.62, 10.43], [2.34, 13.63, 12.08], [0.56, 16.48, 12.08], [2.34, 16.5, 12.09], [0.59, 13.65, 12.11], [2.93, 15.05, 12.89], [0.0, 12.2, 12.91], [0.0, 15.06, 12.92], [2.9, 12.21, 12.92], [0.56, 15.08, 14.56], [2.34, 12.2, 14.56], [2.34, 15.07, 14.57], [0.59, 12.18, 14.59], [2.93, 16.52, 15.38], [0.0, 13.63, 15.4], [0.0, 16.5, 15.41], [2.9, 13.61, 15.41], [2.34, 13.63, 17.05], [0.56, 16.48, 17.05], [2.34, 16.5, 17.06], [0.59, 13.65, 17.08], [2.93, 15.05, 17.86], [0.0, 12.2, 17.88], [0.0, 15.06, 17.89], [2.9, 12.21, 17.89], [2.35, 12.22, 19.52], [0.56, 15.07, 19.54], [2.34, 15.06, 19.54], [0.6, 12.19, 19.54], [2.91, 16.5, 20.3], [4.65, 13.66, 20.33], [4.65, 16.47, 20.38], [2.89, 13.62, 20.37], [2.35, 13.63, 22.06], [0.52, 16.47, 22.08], [2.31, 16.51, 22.0], [0.6, 13.66, 22.08], [2.87, 15.09, 22.75], [4.58, 12.25, 22.45], [4.56, 15.03, 22.93], [3.0, 12.2, 22.75], [4.07, 11.32, 46.6], [1.73, 12.56, 46.29], [4.07, 15.07, 46.16], [4.06, 8.86, 45.83], [1.73, 10.07, 45.01], [1.73, 13.01, 43.63], [4.06, 14.29, 42.89], [1.73, 16.75, 42.62], [1.73, 10.61, 42.39], [4.06, 11.87, 41.66], [4.06, 14.74, 40.18], [1.73, 16.02, 39.41], [1.73, 9.87, 39.2], [4.06, 12.32, 38.99], [1.73, 13.6, 38.22], [1.73, 16.46, 36.74], [1.73, 9.13, 35.97], [4.06, 11.59, 35.76], [1.73, 14.05, 35.55], [4.06, 15.32, 34.78], [1.73, 9.58, 33.3], [4.06, 10.86, 32.53], [1.73, 13.32, 32.32], [4.06, 15.77, 32.11], [4.06, 8.44, 31.34], [4.06, 11.31, 29.86], [1.72, 12.52, 28.86], [4.12, 15.09, 28.63], [3.95, 8.86, 28.69], [1.57, 10.0, 27.9], [1.45, 12.98, 26.21], [4.53, 14.74, 25.36], [3.82, 7.63, 25.33], [0.72, 10.38, 25.22], [3.0, 11.01, 24.32], [1.73, 2.71, 46.6], [4.07, 3.95, 46.29], [1.73, 6.47, 46.16], [1.73, 0.25, 45.83], [4.07, 1.47, 45.01], [4.06, 4.4, 43.63], [1.73, 5.68, 42.89], [4.06, 8.14, 42.62], [4.06, 2.0, 42.39], [1.73, 3.27, 41.66], [1.73, 6.13, 40.18], [4.06, 7.41, 39.41], [4.06, 1.26, 39.2], [1.73, 3.72, 38.99], [4.06, 4.99, 38.22], [4.06, 7.86, 36.74], [4.06, 0.53, 35.97], [1.73, 2.98, 35.76], [4.06, 5.44, 35.55], [1.73, 6.72, 34.78], [4.06, 0.97, 33.3], [1.73, 2.25, 32.53], [4.06, 4.71, 32.32], [1.73, 7.17, 32.11], [1.73, 17.05, 31.34], [1.73, 2.7, 29.86], [4.06, 3.89, 29.27], [1.7, 6.44, 29.06], [1.83, 0.32, 28.58], [4.19, 1.58, 27.97], [4.22, 4.48, 26.79], [1.69, 5.69, 26.11], [2.21, 16.98, 25.05], [4.66, 2.4, 25.16], [2.27, 3.64, 24.73]], "relaxed_positions_A": [[0.63, 5.06, 7.16], [2.22, 2.17, 7.39], [2.17, 5.04, 7.38], [0.6, 2.18, 7.18], [2.96, 3.61, 7.82], [0.02, 0.68, 7.8], [0.05, 3.68, 7.86], [2.93, 0.73, 7.95], [2.33, 0.71, 9.64], [0.56, 3.6, 9.59], [2.3, 3.6, 9.7], [0.61, 0.72, 9.67], [2.94, 5.03, 10.41], [0.01, 2.16, 10.41], [0.02, 5.02, 10.43], [2.91, 2.14, 10.43], [2.34, 2.15, 12.08], [0.56, 5.0, 12.08], [2.34, 5.02, 12.09], [0.59, 2.17, 12.11], [2.93, 3.57, 12.89], [0.0, 0.72, 12.91], [0.0, 3.59, 12.92], [2.9, 0.74, 12.92], [0.56, 3.6, 14.56], [2.34, 0.72, 14.56], [2.34, 3.59, 14.57], [0.59, 0.7, 14.59], [2.93, 5.04, 15.38], [0.0, 2.15, 15.4], [0.0, 5.02, 15.41], [2.9, 2.13, 15.41], [2.34, 2.15, 17.05], [0.56, 5.0, 17.05], [2.34, 5.02, 17.06], [0.59, 2.17, 17.08], [2.93, 3.57, 17.86], [0.0, 0.72, 17.88], [0.0, 3.59, 17.89], [2.9, 0.74, 17.89], [2.33, 0.71, 19.53], [0.57, 3.6, 19.53], [2.34, 3.58, 19.54], [0.58, 0.68, 19.58], [2.94, 5.04, 20.35], [4.63, 2.15, 20.32], [0.01, 4.99, 20.4], [2.87, 2.15, 20.34], [2.3, 2.1, 22.01], [0.58, 4.95, 22.09], [2.37, 5.08, 22.11], [0.54, 2.14, 22.0], [2.86, 3.57, 22.76], [4.46, 0.72, 22.53], [4.56, 3.49, 22.87], [2.88, 0.71, 22.75], [0.63, 10.8, 7.16], [2.22, 7.91, 7.39], [2.17, 10.78, 7.38], [0.6, 7.92, 7.18], [2.96, 9.35, 7.82], [0.02, 6.42, 7.8], [0.05, 9.42, 7.86], [2.93, 6.47, 7.95], [2.33, 6.45, 9.64], [0.56, 9.34, 9.59], [2.3, 9.34, 9.7], [0.61, 6.45, 9.67], [2.94, 10.77, 10.41], [0.01, 7.9, 10.41], [0.02, 10.76, 10.43], [2.91, 7.88, 10.43], [2.34, 7.89, 12.08], [0.56, 10.74, 12.08], [2.34, 10.76, 12.09], [0.59, 7.91, 12.11], [2.93, 9.31, 12.89], [0.0, 6.46, 12.91], [0.0, 9.33, 12.92], [2.9, 6.47, 12.92], [0.56, 9.34, 14.56], [2.34, 6.46, 14.56], [2.34, 9.33, 14.57], [0.59, 6.44, 14.59], [2.93, 10.78, 15.38], [0.0, 7.89, 15.4], [0.0, 10.76, 15.41], [2.9, 7.87, 15.41], [2.34, 7.89, 17.05], [0.56, 10.74, 17.05], [2.34, 10.76, 17.06], [0.59, 7.91, 17.08], [2.93, 9.31, 17.86], [0.0, 6.46, 17.88], [0.0, 9.33, 17.89], [2.9, 6.47, 17.89], [2.37, 6.47, 19.56], [0.59, 9.32, 19.53], [2.36, 9.32, 19.54], [0.61, 6.44, 19.63], [2.96, 10.77, 20.29], [4.67, 7.9, 20.33], [0.03, 10.76, 20.31], [2.93, 7.9, 20.41], [2.49, 7.88, 22.14], [0.67, 10.8, 21.94], [2.43, 10.83, 21.93], [0.73, 7.95, 22.25], [3.1, 9.38, 22.85], [4.63, 6.44, 22.56], [0.15, 9.46, 22.86], [3.07, 6.47, 22.85], [0.63, 16.54, 7.16], [2.22, 13.65, 7.39], [2.17, 16.52, 7.38], [0.6, 13.65, 7.18], [2.96, 15.09, 7.82], [0.02, 12.16, 7.8], [0.05, 15.16, 7.86], [2.93, 12.21, 7.95], [2.33, 12.19, 9.64], [0.56, 15.08, 9.59], [2.3, 15.08, 9.7], [0.61, 12.19, 9.67], [2.94, 16.51, 10.41], [0.01, 13.64, 10.41], [0.02, 16.5, 10.43], [2.91, 13.62, 10.43], [2.34, 13.63, 12.08], [0.56, 16.48, 12.08], [2.34, 16.5, 12.09], [0.59, 13.65, 12.11], [2.93, 15.05, 12.89], [0.0, 12.2, 12.91], [0.0, 15.06, 12.92], [2.9, 12.21, 12.92], [0.56, 15.08, 14.56], [2.34, 12.2, 14.56], [2.34, 15.07, 14.57], [0.59, 12.18, 14.59], [2.93, 16.52, 15.38], [0.0, 13.63, 15.4], [0.0, 16.5, 15.41], [2.9, 13.61, 15.41], [2.34, 13.63, 17.05], [0.56, 16.48, 17.05], [2.34, 16.5, 17.06], [0.59, 13.65, 17.08], [2.93, 15.05, 17.86], [0.0, 12.2, 17.88], [0.0, 15.06, 17.89], [2.9, 12.21, 17.89], [2.35, 12.22, 19.53], [0.56, 15.07, 19.54], [2.34, 15.06, 19.55], [0.6, 12.19, 19.54], [2.91, 16.5, 20.31], [4.65, 13.65, 20.35], [4.65, 16.47, 20.4], [2.89, 13.62, 20.38], [2.35, 13.63, 22.08], [0.53, 16.46, 22.09], [2.31, 16.51, 22.01], [0.59, 13.66, 22.08], [2.87, 15.09, 22.76], [4.59, 12.24, 22.49], [4.56, 15.03, 22.95], [3.0, 12.2, 22.76], [4.05, 11.31, 46.63], [1.72, 12.55, 46.32], [4.05, 15.07, 46.18], [4.05, 8.85, 45.86], [1.72, 10.07, 45.04], [1.72, 13.0, 43.66], [4.05, 14.28, 42.92], [1.71, 16.74, 42.65], [1.71, 10.6, 42.42], [4.05, 11.87, 41.69], [4.05, 14.73, 40.21], [1.71, 16.01, 39.44], [1.71, 9.86, 39.23], [4.05, 12.32, 39.02], [1.71, 13.59, 38.25], [1.71, 16.46, 36.77], [1.71, 9.13, 36.0], [4.05, 11.58, 35.79], [1.71, 14.04, 35.58], [4.05, 15.32, 34.81], [1.71, 9.57, 33.33], [4.05, 10.85, 32.56], [1.71, 13.31, 32.35], [4.05, 15.77, 32.14], [4.05, 8.43, 31.37], [4.05, 11.3, 29.89], [1.73, 12.53, 28.91], [4.11, 15.07, 28.67], [3.93, 8.85, 28.72], [1.55, 10.01, 27.93], [1.6, 13.06, 26.23], [4.53, 14.71, 25.4], [3.78, 7.67, 25.36], [0.7, 10.41, 25.26], [2.98, 11.01, 24.34], [1.72, 2.7, 46.63], [4.05, 3.94, 46.32], [1.72, 6.46, 46.18], [1.72, 0.24, 45.86], [4.05, 1.46, 45.04], [4.05, 4.39, 43.66], [1.71, 5.67, 42.92], [4.05, 8.13, 42.65], [4.05, 1.99, 42.42], [1.71, 3.26, 41.69], [1.71, 6.12, 40.21], [4.05, 7.4, 39.44], [4.05, 1.25, 39.23], [1.71, 3.71, 39.02], [4.05, 4.98, 38.25], [4.05, 7.85, 36.77], [4.05, 0.52, 36.0], [1.71, 2.98, 35.79], [4.05, 5.43, 35.58], [1.71, 6.71, 34.81], [4.05, 0.96, 33.33], [1.71, 2.24, 32.56], [4.05, 4.7, 32.35], [1.71, 7.16, 32.14], [1.71, 17.04, 31.37], [1.71, 2.69, 29.89], [4.05, 3.89, 29.3], [1.68, 6.45, 29.06], [1.81, 0.31, 28.61], [4.18, 1.58, 28.0], [4.17, 4.48, 26.81], [1.64, 5.7, 26.1], [2.2, 16.97, 25.07], [4.65, 2.41, 25.2], [2.25, 3.63, 24.74]], "largest_force_eV_per_A": 0.048}, "notes_on_the_results": {"warnings": ["Alone, the slab of BeSiN₂ has states deep in its gap, as a face that isn't fully reconstructed does. Its bare levels, the dipole and the work may therefore be far from a real surface's, and so may the line-up where the crystals hardly bond.", "The joined cell has rearranged, moving an atom of Mg in BaMg₂As₂ by 1.4 Å, and another search could end elsewhere."]}, "run_times": ["structure search with the learned potential PET-MAD and D3 (238 atoms): 796 s on 16 vCPUs (AMD EPYC).", "r²SCAN+rVV10 potentials and edges of a bulk crystal in our DFT code, 2 runs (5 to 16 atoms): 4 to 6 s each on 16 vCPUs (AMD EPYC).", "HSE06 band edges of a bulk crystal in our DFT code, 2 runs (5 to 16 atoms): 6 to 7 s each on 16 vCPUs (AMD EPYC).", "r²SCAN+rVV10 relaxation of a slab in our DFT code, 3 runs (70 to 238 atoms): 72 to 927 s each on 16 vCPUs (AMD EPYC, Intel Xeon).", "r²SCAN+rVV10 single point of a slab in our DFT code, 3 runs (70 to 238 atoms): 117 to 309 s each on 16 vCPUs (Intel Xeon)."]}